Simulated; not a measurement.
{"solid": "Nb3I8", "about": "A crystal that was tested as a rival to conductors in their atomic layer deposition. It may be unstable, or no solid at these temperatures. It was relaxed from a database's structure, with no shaking. No other forms were searched, so this needn't be the lowest or the usual one.", "method": "Plane-wave PAW DFT, with no Hubbard U or spin–orbit coupling. rev-vdW-DF2 made the structures, and the other functionals are single points on those. Each energy had a search for lower electronic states, and is extrapolated to no smearing. optB88-vdW is close kin to rev-vdW-DF2, so their agreement shows little, and RPBE has no dispersion, which leaves layered and molecular crystals strained or unbound. Every functional's thermal terms come from rev-vdW-DF2's harmonic phonons (by phonopy), at a fixed volume, with no electronic, magnetic or configurational entropy. Melting, sublimation and other changes of phase are ignored.", "lab_check": "This sort of solid hasn't been checked against measurements here.", "formation_in_eV_an_atom": {"from": "solid Nb and I₂ as an ideal gas at 1 bar", "static_energy": {"rev-vdW-DF2": -0.834, "r²SCAN+rVV10": -0.95, "optB88-vdW": -0.894, "RPBE": -0.487}, "agreement_on_that": "The methods agree on the sign, and range over 0.46 eV an atom, or 59% of their mean.", "enthalpy_at_298_K": {"rev-vdW-DF2": -0.819, "r²SCAN+rVV10": -0.935, "optB88-vdW": -0.878, "RPBE": -0.472}, "free_energy_at_200_°C": {"rev-vdW-DF2": -0.511, "r²SCAN+rVV10": -0.628, "optB88-vdW": -0.571, "RPBE": -0.165}, "free_energy_at_300_°C": {"rev-vdW-DF2": -0.449, "r²SCAN+rVV10": -0.565, "optB88-vdW": -0.508, "RPBE": -0.102}, "free_energy_at_400_°C": {"rev-vdW-DF2": -0.386, "r²SCAN+rVV10": -0.503, "optB88-vdW": -0.446, "RPBE": -0.04}}, "in_rev-vdW-DF2": {"space_group": "R-3m (166)", "volume_in_Å³_an_atom": 32.1, "shortest_distances_in_Å": {"I–Nb": 2.754, "Nb–Nb": 2.987}, "structure": {"cell": {"a_Å": 7.629, "b_Å": 7.629, "c_Å": 14.688, "alpha": 105.053, "beta": 90.0, "gamma": 60.0}, "fractional_positions": "Nb 0.1548 0.2988 0.7524; Nb 0.8452 0.7012 0.2476; Nb 0.5464 0.2988 0.7524; Nb 0.4536 0.0928 0.2476; Nb 0.4536 0.7012 0.2476; Nb 0.5464 0.9072 0.7524; I 0.2055 0.0886 0.3827; I 0.1173 0.7654 0.1378; I 0.3725 0.7448 0.8622; I 0.8827 0.7448 0.8622; I 0.3648 0.2704 0.9056; I 0.7945 0.9114 0.6173; I 0.2941 0.4118 0.6173; I 0.6352 0.7296 0.0944; I 0.6275 0.2552 0.1378; I 0.1173 0.2552 0.1378; I 0.2941 0.9114 0.6173; I 0.8827 0.2346 0.8622; I 0.7059 0.0886 0.3827; I 0.7059 0.5882 0.3827; I 0.7840 0.4321 0.6481; I 0.2160 0.5679 0.3519"}, "phonons": {"atoms_in_the_supercell": 66, "highest_in_cm⁻¹_with_no_LO–TO_splitting": 252, "zero_point_energy_in_eV_an_atom": 0.023, "entropy_at_298_K_in_J/K_a_mole_of_formula_units": 457.9}}, "Kohn–Sham_gap_in_eV_on_the_k-mesh,_which_can_miss_the_band_edges_or_a_crossing": {"rev-vdW-DF2": 0.08, "r²SCAN+rVV10": 0.49, "optB88-vdW": 0.08, "RPBE": 0.09}, "moments_in_μB": {"r²SCAN+rVV10": {"largest_on_an_atom": 0.2, "net_a_formula_unit": 0.0}}, "doubts": ["Only collinear magnetic orders that fit this cell were searched. Without a U these functionals describe such a salt's open d shells poorly."], "run_times": ["rev-vdW-DF2 relaxation of a crystal (22 atoms): 14 s on 16 vCPUs (AMD EPYC).", "rev-vdW-DF2 single point, with a search for lower electronic states (22 atoms): 39 s on 16 vCPUs (AMD EPYC).", "r²SCAN+rVV10 single point, with a search for lower electronic states (22 atoms): 204 s on 16 vCPUs (AMD EPYC).", "optB88-vdW single point, with a search for lower electronic states (22 atoms): 99 s on 16 vCPUs (AMD EPYC).", "RPBE single point, with a search for lower electronic states (22 atoms): 108 s on 16 vCPUs (AMD EPYC).", "rev-vdW-DF2 forces for phonopy's finite displacements, in the DFT code (66 atoms): 405 s on 16 vCPUs (AMD EPYC)."]}